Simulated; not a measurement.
{"material": "Pm-3m AuZn(100) on Imma SiB₃(100)", "family": "metals on semiconductors and insulators", "design": {"substrate": "SiB3", "film": "AuZn", "fit": 1}, "method": "One abrupt interface between two stoichiometric slabs in vacuum, at 0 K, with the film strained to the substrate. Indices are on the axes of each space group's standard setting. Each crystal was relaxed beforehand in r²SCAN+rVV10 in VASP. The learned potential PET-MAD ranked its faces and endings, and with D3 chose the arrangement, and but for magnetic metals and some other magnets set the film's thinning and inner displacements and each slab's far face, which DFT holds as they are. r²SCAN+rVV10 in our DFT code (PAW, 480 eV, dipole correction) relaxed up to 6 Å on each side of the interface, and the same atoms of each slab alone, for up to three pairs of endings. The values are those of the pair with the highest work of separation less the cost of its two cuts, which is the potential's less what the bare slabs gain in DFT. Band edges are those of the unstrained bulk crystals in HSE06, plus any spin–orbit shift from r²SCAN in VASP, lined up by the atoms' potentials in each slab's middle, and followed to the interface along any field there.", "check_against_measurements": {"summary": "The barriers were compared with published measurements on 249 pairs, whatever face was measured and with a pair's two barriers related by its measured gap, and were 0.45 eV off for electrons and 0.53 for holes (root mean square), with the largest misses on wide gaps. Their differences between two substrates under one metal beat predicting none, though for electrons only narrowly without the gaps of over 5 eV, but those between two metals on one substrate didn't: they were 0.44 eV off against 0.38, though 70% of those measured at 0.2 eV or more had the right sign. The works were compared with those of 62 pairs, mostly from liquid drops on ceramics or glass and then raised by 28% (the median by which the solid metals' calculated surface energies exceed their liquids' measured surface tensions), and were 0.76 J/m² too high on average, most of all on nitrides, SiC and diamond, and their differences were worse than predicting none (1.04 against 0.54 J/m²). The dipole is unchecked. Where two metals' barriers were calculated to differ by 0.65 eV or more, the measured difference was typically a third of that, so a ranking of metals is the calculation's, and may not hold in real contacts. The 25 electron barriers that were calculated at 0.6 eV or less, with 1.5 eV or more for holes, were 0.5 eV too low on average. About a fifth of the library was added after this comparison: most of its magnets, ordered alloys and semimetals, every crystal of over 24 atoms, and those with Pr, Nd or a noble gas. Eleven electron barriers with those metals, seven of them Cr's, were then 0.77 eV off, or 0.43 without Cr on BN, which was 2.2 eV too low. Three more were stopped unfinished.", "properties": {"electron barrier": {"bar": "missed, with an error in a change of substrate of 0.63 eV, against a bar of 0.40 and 1.31 for predicting no change", "least_change_taken_as_resolved": "0.65 eV"}, "hole barrier": {"bar": "missed, with an error in a change of substrate of 0.80 eV, against a bar of 0.40 and 1.71 for predicting no change", "least_change_taken_as_resolved": "0.8 eV"}}, "failed": {"a barrier's change between two metals on one substrate": "an error of 0.44 eV, against a bar of 0.40 and 0.38 for predicting no change", "work of separation": "an error in a change of 1.04 J/m², against a bar of 0.45 and 0.54 for predicting no change"}}, "known_limit": "Against measurements of liquid metals on crystals with a gap, this method's works of separation did worse than predicting no change. They are those of ideal, clean faces, and can be many times the measured ones, above all on diamond, SiC and nitrides. Our DFT code often warns that a k-mesh, which is shifted off Γ, lacks the crystal's symmetry. For 107 bulk crystals with that warning, the HSE06 gaps were within 0.1 eV of VASP's. Its effect on the slabs is untested.", "warnings": ["Only those faces of SiB₃ that have small cells were tried, so it may have one of lower energy.", "Nothing tests how far the two crystals would react in time, or whether this interface could be grown. Other faces, endings or oxygen contents can give very different values."], "caution": "Some of these results are doubtful; see the notes after them.", "substrate": {"formula": "SiB3", "space_group": "Imma", "lattice_lengths_A": [8.352, 12.542, 6.2], "face": "(100)", "cells_in_the_ending": 1, "outer_planes_before_relaxing": "Si₂, B₄ at 0.5 Å, B₄ at 1.0 Å, Si₄B₈ at 1.9 Å", "on_the_relaxed_bare_face": "each element's outermost atom lies at a depth of 0.0 Å for Si and 0.6 Å for B", "hse06_gap_eV": 2.19, "r2scan_rvv10_gap_without_spin_orbit_coupling_eV": 1.53, "spin_orbit_coupling_included": false, "bare_ionisation_energy_eV": 6.42, "bare_electron_affinity_eV": 4.23}, "film": {"formula": "AuZn", "space_group": "Pm-3m", "lattice_lengths_A": [3.14, 3.14, 3.14], "face": "(100)", "cells_in_the_ending": 1, "outer_planes_before_relaxing": "Zn, Au at 1.6 Å", "on_the_relaxed_bare_face": "each element's outermost atom lies at a depth of 0.0 Å for Zn and 0.5 Å for Au", "note": "The lattice lengths are the unstrained crystal's, and the bare levels the strained film's.", "bare_work_function_eV": 4.27}, "fit": "8 cells of AuZn(100) on 1 of SiB₃(100), with [010] along [001], in 77.8 Å² and 256 atoms; the film is strained by −0.1% and −1.3% in the plane and +1.5% along its normal", "values": {"electron_barrier_eV": 1.56, "hole_barrier_eV": 0.63, "work_of_separation_J_per_m2": 2.82, "shortest_distance_across_A": 2.07, "interface_dipole_eV": -1.52}, "standard_errors": {"work_of_separation_J_per_m2": 0.15, "electron_barrier_eV": 0.32, "hole_barrier_eV": 0.32, "interface_dipole_eV": 0.51, "shortest_distance_across_A": 0.05}, "definitions": {"electron_barrier_eV": "The substrate's conduction edge less the Fermi level.", "hole_barrier_eV": "The Fermi level less the substrate's valence edge.", "work_of_separation_J_per_m2": "The energy to part the interface into two relaxed slabs, with the film still strained.", "shortest_distance_across_A": "The shortest distance between an atom of the substrate and one of the film.", "interface_dipole_eV": "How far joining raises the film's levels against the substrate's, from where a common vacuum level puts them.", "standard_errors": "Rough allowances for tied endings, a field in a slab, charge in r²SCAN's bands or a semimetal's gap on the k-mesh. They aren't statistical, and leave out the method's own error."}, "search": ["the learned potential PET-MAD, with D3's dispersion, relaxed 32 placings of 4 pairs of endings, and has a work of separation of 2.82 J/m² for this one", "SiB₃ ends, before relaxing and in one cell of its face, in Si₂, B₄ at 0.5 Å, B₄ at 1.0 Å, Si₄B₈ at 1.9 Å", "AuZn ends, before relaxing and in one cell of its face, in Zn, Au at 1.6 Å"], "other_endings": ["in the same DFT with AuZn ending in Au, Zn at 1.6 Å, which ranks 0.01 J/m² behind: electron barrier 1.32 eV, hole barrier 0.87 eV, dipole −0.64 eV and work of separation 2.91 J/m², with a bare work function of 4.91 eV for AuZn and Au–B nearest across (its joined cell's furthest atom, of Si, moved 0.38 Å; less sure, for a field in a slab and states deep in a bare slab's gap)", "in the same DFT with SiB₃ ending in Si, Si at 0.3 Å, B₄ at 0.8 Å, B₄ at 1.3 Å (the cut goes through a plane of Si₂, and leaves it partly filled, with Si), which ranks 0.41 J/m² behind: electron barrier 0.94 eV, hole barrier 1.24 eV, dipole −0.51 eV and work of separation 2.52 J/m², with a bare ionisation energy of 6.03 eV for SiB₃ and Zn–B nearest across (its joined cell's furthest atom, of Zn, moved 2.33 Å; less sure, for a rearranged joined cell and a rearranged bare slab)", "another pair of endings ties with the first, in this ranking or in the potential's alone, so its values could have come first"], "bonding": "shortest distance across 2.07 Å (Zn–B, the film's atom first); contacts within 1.17 times their covalent radii and 0.7 Å of both atoms' shortest: Zn–B 5.1 per nm² at 2.07 Å, Zn–Si 5.1 per nm² at 2.36 Å", "structure": {"cell_A": [[6.2, 0.0, 0.0], [0.0, 12.542, 0.0], [0.0, 0.0, 50.4]], "symbols": "Si Si B B B B B B B B Si Si Si Si B B B B B B B B B B B B B B B B Si Si Si Si B B B B B B B B Si Si Si Si B B B B B B B B B B B B B B B B Si Si Si Si B B B B B B B B Si Si Si Si B B B B B B B B B B B B B B B B Si Si Si Si B B B B B B B B Si Si Si Si B B B B B B B B B B B B B B B B Si Si Si Si B B B B B B B B Si Si Si Si B B B B B B B B B B B B B B B B Si Si Si Si B B B B B B B B Si Si Si Si B B B B B B B B B B B B B B B B Si Si Au Zn Au Zn Au Zn Au Zn Au Zn Au Zn Au Zn Au Zn Au Zn Au Zn Au Zn Au Zn Au Zn Au Zn Au Zn Au Zn Au Zn Au Zn Au Zn Au Zn Au Zn Au Zn Au Zn Au Zn Au Zn Au Zn Au Zn Au Zn Au Zn Au Zn Au Zn Au Zn", "substrate_atoms": 192, "positions_from_the_learned_potential_A": [[5.35, 9.39, 6.65], [0.88, 3.12, 6.67], [0.81, 6.32, 7.14], [5.39, 0.05, 7.14], [5.42, 6.2, 7.14], [0.79, 12.47, 7.14], [6.11, 7.73, 7.53], [0.09, 1.46, 7.53], [0.12, 4.79, 7.54], [6.09, 11.06, 7.54], [3.09, 4.28, 8.46], [3.13, 8.27, 8.43], [3.07, 1.99, 8.44], [3.11, 10.55, 8.46], [1.49, 5.44, 8.44], [4.73, 7.1, 8.43], [1.47, 0.83, 8.43], [4.71, 11.71, 8.44], [4.81, 5.24, 8.41], [1.42, 7.29, 8.41], [4.79, 1.02, 8.41], [1.39, 11.52, 8.42], [0.05, 4.85, 9.37], [6.15, 11.12, 9.37], [6.16, 7.69, 9.36], [0.03, 1.42, 9.36], [5.25, 6.22, 9.88], [0.95, 12.49, 9.88], [0.96, 6.32, 9.88], [5.24, 0.05, 9.88], [0.4, 3.13, 10.41], [5.81, 9.4, 10.41], [2.7, 3.13, 10.71], [3.5, 9.4, 10.7], [4.06, 0.03, 11.14], [2.14, 6.3, 11.14], [2.13, 12.51, 11.14], [4.07, 6.24, 11.14], [3.08, 1.41, 11.68], [3.12, 7.68, 11.68], [3.12, 11.13, 11.68], [3.08, 4.86, 11.68], [0.02, 10.6, 12.6], [6.18, 1.94, 12.6], [0.02, 8.21, 12.6], [6.18, 4.33, 12.6], [4.52, 11.67, 12.6], [1.68, 0.87, 12.6], [4.52, 7.14, 12.6], [1.68, 5.4, 12.6], [1.71, 11.61, 12.6], [4.49, 0.93, 12.6], [1.71, 7.21, 12.6], [4.49, 5.34, 12.6], [3.12, 11.13, 13.53], [3.08, 4.86, 13.53], [3.08, 1.41, 13.53], [3.12, 7.69, 13.53], [2.14, 12.52, 14.06], [4.06, 6.25, 14.06], [4.06, 0.02, 14.06], [2.14, 6.29, 14.06], [3.49, 9.41, 14.54], [2.71, 3.14, 14.54], [5.81, 9.41, 14.84], [0.39, 3.14, 14.84], [0.96, 6.29, 15.31], [5.24, 0.02, 15.31], [5.24, 6.25, 15.31], [0.96, 12.52, 15.31], [6.18, 7.69, 15.85], [0.02, 1.41, 15.85], [0.02, 4.86, 15.85], [6.18, 11.13, 15.85], [3.12, 4.33, 16.78], [3.08, 8.21, 16.78], [3.12, 1.94, 16.78], [3.08, 10.6, 16.78], [1.42, 5.4, 16.78], [4.78, 7.14, 16.78], [1.42, 0.87, 16.78], [4.78, 11.67, 16.78], [4.81, 5.34, 16.78], [1.39, 7.21, 16.78], [4.81, 0.93, 16.78], [1.39, 11.61, 16.78], [0.02, 4.86, 17.7], [6.18, 11.13, 17.7], [6.18, 7.69, 17.7], [0.02, 1.41, 17.7], [5.24, 6.25, 18.24], [0.96, 12.52, 18.24], [0.96, 6.29, 18.24], [5.24, 0.02, 18.24], [0.39, 3.14, 18.71], [5.81, 9.41, 18.71], [2.71, 3.14, 19.02], [3.49, 9.41, 19.02], [4.06, 0.02, 19.49], [2.14, 6.29, 19.49], [2.14, 12.52, 19.49], [4.06, 6.25, 19.49], [3.08, 1.41, 20.03], [3.12, 7.69, 20.03], [3.12, 11.13, 20.03], [3.08, 4.86, 20.03], [0.02, 10.6, 20.95], [6.18, 1.94, 20.95], [0.02, 8.21, 20.95], [6.18, 4.33, 20.95], [4.52, 11.67, 20.95], [1.68, 0.87, 20.95], [4.52, 7.14, 20.95], [1.68, 5.4, 20.95], [1.71, 11.61, 20.95], [4.49, 0.93, 20.95], [1.71, 7.21, 20.95], [4.49, 5.34, 20.95], [3.12, 11.13, 21.88], [3.08, 4.86, 21.88], [3.08, 1.41, 21.88], [3.12, 7.69, 21.88], [2.14, 12.52, 22.42], [4.06, 6.25, 22.42], [4.06, 0.02, 22.42], [2.14, 6.29, 22.42], [3.49, 9.41, 22.89], [2.71, 3.14, 22.89], [5.81, 9.41, 23.19], [0.39, 3.14, 23.19], [0.96, 6.29, 23.67], [5.24, 0.02, 23.67], [5.24, 6.25, 23.67], [0.96, 12.52, 23.67], [6.18, 7.69, 24.2], [0.02, 1.41, 24.2], [0.02, 4.86, 24.2], [6.18, 11.13, 24.2], [3.12, 4.33, 25.13], [3.08, 8.21, 25.13], [3.12, 1.94, 25.13], [3.08, 10.6, 25.13], [1.42, 5.4, 25.13], [4.78, 7.14, 25.13], [1.42, 0.87, 25.13], [4.78, 11.67, 25.13], [4.81, 5.34, 25.13], [1.39, 7.21, 25.13], [4.81, 0.93, 25.13], [1.39, 11.61, 25.13], [0.02, 4.86, 26.04], [6.18, 11.13, 26.04], [6.18, 7.68, 26.05], [0.02, 1.41, 26.05], [5.23, 6.25, 26.59], [0.96, 12.52, 26.59], [0.96, 6.29, 26.59], [5.23, 0.02, 26.59], [0.39, 3.14, 27.04], [5.82, 9.41, 27.04], [2.71, 3.13, 27.36], [3.5, 9.4, 27.36], [4.07, 0.01, 27.85], [2.13, 6.28, 27.85], [2.13, 12.53, 27.85], [4.07, 6.25, 27.85], [3.09, 1.41, 28.38], [3.11, 7.68, 28.38], [3.11, 11.13, 28.38], [3.08, 4.86, 28.38], [0.01, 10.54, 29.29], [6.19, 1.99, 29.31], [0.01, 8.26, 29.31], [6.19, 4.27, 29.29], [4.54, 11.66, 29.32], [1.66, 0.88, 29.32], [4.54, 7.15, 29.32], [1.66, 5.39, 29.32], [1.69, 11.62, 29.31], [4.51, 0.92, 29.31], [1.68, 7.19, 29.31], [4.51, 5.35, 29.31], [3.12, 11.11, 30.18], [3.08, 4.83, 30.18], [3.08, 1.43, 30.19], [3.12, 7.7, 30.19], [2.22, 12.52, 30.74], [3.98, 6.25, 30.74], [3.98, 0.01, 30.74], [2.22, 6.28, 30.74], [3.12, 9.4, 31.22], [3.08, 3.13, 31.22], [3.1, 10.97, 43.75], [4.65, 9.4, 42.31], [3.1, 10.97, 40.64], [4.65, 9.41, 39.07], [3.1, 10.96, 37.53], [4.64, 9.41, 35.89], [3.11, 11.04, 34.36], [4.84, 9.41, 32.82], [3.1, 7.83, 43.75], [4.65, 6.27, 42.31], [3.1, 7.84, 40.64], [4.65, 6.27, 39.07], [3.1, 7.85, 37.53], [4.64, 6.27, 35.96], [3.1, 7.78, 34.36], [4.77, 6.26, 32.62], [3.1, 4.7, 43.75], [4.65, 3.13, 42.31], [3.1, 4.7, 40.64], [4.65, 3.13, 39.07], [3.1, 4.69, 37.53], [4.64, 3.14, 35.89], [3.1, 4.77, 34.36], [4.83, 3.14, 32.81], [3.1, 1.56, 43.75], [4.65, 12.54, 42.31], [3.1, 1.57, 40.64], [4.65, 12.54, 39.07], [3.1, 1.58, 37.53], [4.64, 0.0, 35.97], [3.1, 1.51, 34.36], [4.78, 0.01, 32.62], [6.2, 10.97, 43.75], [1.55, 9.4, 42.31], [0.0, 10.97, 40.64], [1.55, 9.41, 39.07], [0.0, 10.95, 37.48], [1.57, 9.41, 35.89], [0.0, 11.04, 34.36], [1.38, 9.41, 32.81], [6.2, 7.83, 43.75], [1.55, 6.27, 42.31], [0.0, 7.84, 40.64], [1.55, 6.27, 39.07], [0.0, 7.85, 37.48], [1.57, 6.27, 35.97], [0.01, 7.77, 34.35], [1.42, 6.28, 32.62], [6.2, 4.7, 43.75], [1.55, 3.13, 42.31], [0.0, 4.7, 40.64], [1.55, 3.13, 39.07], [0.0, 4.69, 37.48], [1.57, 3.14, 35.89], [6.2, 4.77, 34.36], [1.37, 3.14, 32.83], [6.2, 1.56, 43.75], [1.55, 12.54, 42.31], [0.0, 1.57, 40.64], [1.55, 12.54, 39.07], [0.0, 1.58, 37.48], [1.57, 12.54, 35.97], [6.2, 1.49, 34.35], [1.42, 12.53, 32.62]], "relaxed_positions_A": [[5.35, 9.39, 6.65], [0.88, 3.12, 6.67], [0.81, 6.32, 7.14], [5.39, 0.05, 7.14], [5.42, 6.2, 7.14], [0.79, 12.47, 7.14], [6.11, 7.73, 7.53], [0.09, 1.46, 7.53], [0.12, 4.79, 7.54], [6.09, 11.06, 7.54], [3.09, 4.28, 8.46], [3.13, 8.27, 8.43], [3.07, 1.99, 8.44], [3.11, 10.55, 8.46], [1.49, 5.44, 8.44], [4.73, 7.1, 8.43], [1.47, 0.83, 8.43], [4.71, 11.71, 8.44], [4.81, 5.24, 8.41], [1.42, 7.29, 8.41], [4.79, 1.02, 8.41], [1.39, 11.52, 8.42], [0.05, 4.85, 9.37], [6.15, 11.12, 9.37], [6.16, 7.69, 9.36], [0.03, 1.42, 9.36], [5.25, 6.22, 9.88], [0.95, 12.49, 9.88], [0.96, 6.32, 9.88], [5.24, 0.05, 9.88], [0.4, 3.13, 10.41], [5.81, 9.4, 10.41], [2.7, 3.13, 10.71], [3.5, 9.4, 10.7], [4.06, 0.03, 11.14], [2.14, 6.3, 11.14], [2.13, 12.51, 11.14], [4.07, 6.24, 11.14], [3.08, 1.41, 11.68], [3.12, 7.68, 11.68], [3.12, 11.13, 11.68], [3.08, 4.86, 11.68], [0.02, 10.6, 12.6], [6.18, 1.94, 12.6], [0.02, 8.21, 12.6], [6.18, 4.33, 12.6], [4.52, 11.67, 12.6], [1.68, 0.87, 12.6], [4.52, 7.14, 12.6], [1.68, 5.4, 12.6], [1.71, 11.61, 12.6], [4.49, 0.93, 12.6], [1.71, 7.21, 12.6], [4.49, 5.34, 12.6], [3.12, 11.13, 13.53], [3.08, 4.86, 13.53], [3.08, 1.41, 13.53], [3.12, 7.69, 13.53], [2.14, 12.52, 14.06], [4.06, 6.25, 14.06], [4.06, 0.02, 14.06], [2.14, 6.29, 14.06], [3.49, 9.41, 14.54], [2.71, 3.14, 14.54], [5.81, 9.41, 14.84], [0.39, 3.14, 14.84], [0.96, 6.29, 15.31], [5.24, 0.02, 15.31], [5.24, 6.25, 15.31], [0.96, 12.52, 15.31], [6.18, 7.69, 15.85], [0.02, 1.41, 15.85], [0.02, 4.86, 15.85], [6.18, 11.13, 15.85], [3.12, 4.33, 16.78], [3.08, 8.21, 16.78], [3.12, 1.94, 16.78], [3.08, 10.6, 16.78], [1.42, 5.4, 16.78], [4.78, 7.14, 16.78], [1.42, 0.87, 16.78], [4.78, 11.67, 16.78], [4.81, 5.34, 16.78], [1.39, 7.21, 16.78], [4.81, 0.93, 16.78], [1.39, 11.61, 16.78], [0.02, 4.86, 17.7], [6.18, 11.13, 17.7], [6.18, 7.69, 17.7], [0.02, 1.41, 17.7], [5.24, 6.25, 18.24], [0.96, 12.52, 18.24], [0.96, 6.29, 18.24], [5.24, 0.02, 18.24], [0.39, 3.14, 18.71], [5.81, 9.41, 18.71], [2.71, 3.14, 19.02], [3.49, 9.41, 19.02], [4.06, 0.02, 19.49], [2.14, 6.29, 19.49], [2.14, 12.52, 19.49], [4.06, 6.25, 19.49], [3.08, 1.41, 20.03], [3.12, 7.69, 20.03], [3.12, 11.13, 20.03], [3.08, 4.86, 20.03], [0.02, 10.6, 20.95], [6.18, 1.94, 20.95], [0.02, 8.21, 20.95], [6.18, 4.33, 20.95], [4.52, 11.67, 20.95], [1.68, 0.87, 20.95], [4.52, 7.14, 20.95], [1.68, 5.4, 20.95], [1.71, 11.61, 20.95], [4.49, 0.93, 20.95], [1.71, 7.21, 20.95], [4.49, 5.34, 20.95], [3.12, 11.13, 21.88], [3.08, 4.86, 21.88], [3.08, 1.41, 21.88], [3.12, 7.69, 21.88], [2.14, 12.52, 22.42], [4.06, 6.25, 22.42], [4.06, 0.02, 22.42], [2.14, 6.29, 22.42], [3.49, 9.41, 22.89], [2.71, 3.14, 22.89], [5.81, 9.41, 23.19], [0.39, 3.14, 23.19], [0.96, 6.29, 23.67], [5.24, 0.02, 23.67], [5.24, 6.25, 23.67], [0.96, 12.52, 23.67], [6.18, 7.69, 24.2], [0.02, 1.41, 24.2], [0.02, 4.86, 24.2], [6.18, 11.13, 24.2], [3.12, 4.33, 25.13], [3.08, 8.21, 25.13], [3.12, 1.94, 25.13], [3.08, 10.6, 25.13], [1.42, 5.4, 25.13], [4.78, 7.14, 25.13], [1.42, 0.87, 25.13], [4.78, 11.67, 25.13], [4.81, 5.34, 25.13], [1.39, 7.21, 25.13], [4.81, 0.93, 25.13], [1.39, 11.61, 25.13], [0.02, 4.85, 26.05], [6.18, 11.12, 26.05], [6.18, 7.69, 26.05], [0.02, 1.42, 26.05], [5.24, 6.25, 26.59], [0.96, 12.52, 26.59], [0.96, 6.29, 26.59], [5.24, 0.02, 26.59], [0.37, 3.14, 27.06], [5.83, 9.41, 27.06], [2.69, 3.14, 27.38], [3.5, 9.41, 27.38], [4.08, 0.01, 27.87], [2.12, 6.29, 27.87], [2.12, 12.53, 27.87], [4.08, 6.26, 27.87], [3.09, 1.41, 28.39], [3.11, 7.68, 28.39], [3.11, 11.13, 28.39], [3.09, 4.86, 28.39], [0.01, 10.54, 29.34], [6.19, 2.0, 29.34], [0.01, 8.27, 29.34], [6.19, 4.27, 29.34], [4.54, 11.65, 29.33], [1.66, 0.89, 29.33], [4.54, 7.16, 29.33], [1.66, 5.38, 29.33], [1.68, 11.62, 29.33], [4.52, 0.92, 29.33], [1.68, 7.19, 29.33], [4.52, 5.35, 29.33], [3.11, 11.11, 30.2], [3.09, 4.84, 30.2], [3.09, 1.43, 30.2], [3.11, 7.7, 30.2], [2.22, 12.53, 30.75], [3.98, 6.26, 30.75], [3.98, 0.01, 30.75], [2.22, 6.28, 30.75], [3.11, 9.41, 31.24], [3.09, 3.13, 31.24], [3.1, 10.97, 43.78], [4.65, 9.4, 42.34], [3.1, 10.97, 40.67], [4.65, 9.41, 39.11], [3.1, 10.97, 37.57], [4.63, 9.41, 35.93], [3.11, 11.02, 34.36], [4.87, 9.41, 32.81], [3.1, 7.84, 43.78], [4.65, 6.27, 42.34], [3.1, 7.84, 40.67], [4.65, 6.27, 39.11], [3.1, 7.84, 37.57], [4.62, 6.27, 35.97], [3.11, 7.8, 34.36], [4.81, 6.27, 32.65], [3.1, 4.7, 43.78], [4.65, 3.13, 42.34], [3.1, 4.7, 40.67], [4.65, 3.14, 39.11], [3.1, 4.7, 37.57], [4.63, 3.13, 35.93], [3.1, 4.75, 34.36], [4.85, 3.14, 32.81], [3.1, 1.56, 43.78], [4.65, 12.54, 42.34], [3.1, 1.57, 40.67], [4.65, 12.54, 39.11], [3.1, 1.57, 37.57], [4.62, -0.0, 35.97], [3.1, 1.52, 34.36], [4.81, 0.0, 32.65], [6.2, 10.97, 43.78], [1.55, 9.4, 42.34], [0.0, 10.97, 40.67], [1.55, 9.41, 39.11], [0.0, 10.96, 37.52], [1.58, 9.41, 35.93], [0.0, 11.03, 34.4], [1.35, 9.41, 32.81], [6.2, 7.84, 43.78], [1.55, 6.27, 42.34], [0.0, 7.84, 40.67], [1.55, 6.27, 39.11], [0.0, 7.85, 37.52], [1.58, 6.27, 35.97], [0.0, 7.78, 34.39], [1.39, 6.27, 32.65], [6.2, 4.7, 43.78], [1.55, 3.13, 42.34], [0.0, 4.7, 40.67], [1.55, 3.14, 39.11], [0.0, 4.69, 37.52], [1.57, 3.13, 35.93], [6.2, 4.76, 34.4], [1.34, 3.14, 32.81], [6.2, 1.56, 43.78], [1.55, 12.54, 42.34], [0.0, 1.57, 40.67], [1.55, 12.54, 39.11], [0.0, 1.58, 37.52], [1.58, 12.54, 35.97], [6.2, 1.51, 34.39], [1.39, 12.54, 32.65]], "largest_force_eV_per_A": 0.01}, "notes_on_the_results": {"warnings": ["The slab of SiB₃ carries a field, by which its levels are put 0.57 eV higher at the interface than in its middle. The values are less sure for that.", "Alone, the slab of SiB₃ has states deep in its gap, as a face that isn't fully reconstructed does. Its bare levels, the dipole and the work may therefore be far from a real surface's, and so may the line-up where the crystals hardly bond.", "Alone, the slab of AuZn has rearranged, moving an atom of Au by 1.5 Å. Its bare levels are that slab's, and the work is measured against it."]}, "run_times": ["structure search with the learned potential PET-MAD and D3 (256 atoms): 925 s on 16 vCPUs (AMD EPYC).", "r²SCAN+rVV10 potentials and edges of a bulk crystal in our DFT code (32 atoms): 14 s on 16 vCPUs (AMD EPYC).", "HSE06 band edges of a bulk crystal in our DFT code (32 atoms): 16 s on 16 vCPUs (Intel Xeon).", "r²SCAN+rVV10 relaxation of a slab in our DFT code, 7 runs (64 to 256 atoms): 96 to 987 s each on 16 vCPUs (AMD EPYC, Intel Xeon).", "r²SCAN+rVV10 single point of a slab in our DFT code, 3 runs (256 atoms): 344 to 922 s each on 60 vCPUs (Intel Xeon).", "r²SCAN+rVV10 single point of a slab in our DFT code, 4 runs (64 to 192 atoms): 114 to 185 s each on 16 vCPUs (AMD EPYC)."]}